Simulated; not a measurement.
{"reaction": "Sn(CH3)4 + CH3CH2OH → Sn(CH3CH2O)(CH3)3 + CH4", "what": "Protolysis in the gas: the CH3CH2O of CH3CH2OH takes the place of CH3 on Sn, and that leaves with its H.", "about": "One reaction of two uncharged molecules in the gas. The first is a precursor for atomic layer or chemical vapour deposition, a fragment of one or the product of its earlier exchanges, and the other a co-reactant, etchant, by-product or radical that it may meet. Such reactions run where doses overlap, and are only analogues of those on a surface. The reaction was listed by rule, so the same pair may react faster in another way, and its molecules may never have been made. Each is taken as a monomer, though some, such as BH3 and many of Al's, dimerise. Formulas show which atoms are joined, and no multiple bonds.", "method": {"program": "PySCF 2.15.1, in Gaussian basis sets with density fitting. Elements beyond Kr have scalar-relativistic core potentials, and lighter ones no relativity.", "search": "The learned potential OrbMol-v2 searched each molecule's shapes, conformers and spins. It sought the path from random guesses with the bonds half made, and by drawing the free molecules together, and followed each saddle down on both sides. Isomers of one complex are taken to interconvert freely.", "structures": "The lowest few forms of each molecule and the lowest path's saddles were relaxed in ωB97X-D3(BJ), in def2-TZVP with def2-SVP on C and H. So were that path's intermediates, and the reactants' complex and the deepest one where the potential binds them by over 34 kJ/mol, in one whole spin. That functional also gave the harmonic vibrations (by finite differences), the dipoles, the Mayer bond orders and the Hirshfeld charges, whose free atoms are spherical, spin-restricted Hartree–Fock ones.", "energies": "Single points on those structures in def2-TZVPD, with no counterpoise correction. ωB97M-V is the main method, and each molecule has the spin that is lowest in it. Open shells are unrestricted, and so is a singlet saddle, pair's complex or molecule with a partly filled d shell, where ωB97X-D3(BJ) finds that lower. Those states were tested for stability only in that functional, from which the others start. The d⁰ molecules of Cr, Ru and Os were tested too, unless a doubt says otherwise, but are taken as open shells only where all four functionals prefer that by 8 kJ/mol or more, since exact exchange favours it. Other singlet molecules are restricted and untested. r²SCAN has no exact exchange, and usually puts barriers too low. Spin–orbit coupling is left out, but for the levels of free O, OH and halogen atoms, which are from separate first-order PBE0 runs in our DFT code.", "CCSD(T)": "On restricted Hartree–Fock orbitals with a frozen core, in def2-TZVPP, plus MP2's change on going to def2-QZVPP. It isn't extrapolated to a complete basis. Transition metals' outer s and p shells, and the d shells of Ga to Br and In to I, are correlated in these valence bases with no counterpoise correction, which overbinds their saddles and complexes (by up to 26 kJ/mol, or 39%, in a few tests in MP2).", "thermal_terms": "Ideal gases at 1 bar, of rigid rotors with unscaled harmonic vibrations, each in one conformer. The entropy of modes under about 100 cm⁻¹ is damped by Grimme's formula. All the methods share these terms.", "rates": "Transition-state theory from the free reactants over each saddle, with Eckart's tunnelling. That is in series with their meeting, as hard spheres 5 Å across, and with the products' parting, by detailed balance with such a meeting (or for a single product, with its falling apart at kT/h). They're forward rates, in the limit of high pressure, with any complex in a steady state. An error of 10 kJ/mol changes one eightfold at 300 °C. The shared entropies' error can be tenfold too, and isn't in the spread."}, "known_errors": ["Against measurements on small molecules, ωB97M-V missed three of our five marks. Its reaction enthalpies are off by 7 kJ/mol on average (8%) in 27 cases with no transition metal, which passed, and by 20 (24%) in 14 with one, which missed. Its 16 rates of abstraction are off threefold on average, which passed. Its 12 other rates are off twentyfold, and their changes between like cases by 106%, which missed. The worst are its only two of transition metals: Ti(NMe2)4 with NH3 is ten million times too slow, for no known reason, and Fe(CO)4 with H2, which changes spin, 20,000 times too fast. Its 20 activation energies are off by 7 kJ/mol (42%), which missed. In that order CCSD(T), which lacks that Ti case, is off by 6%, 16%, elevenfold, eightfold and 21%. Four more cases have no calculated rate. Nearly all the rates are of silanes and germanes, and none is of Mo, W, Ru, Rh or Ir, nor of an exchange between centres, a silylation, an addition to an oxo or a transfer of O.", "In 47 random cases with a rate, most of them small, a separate search from other random starts gave one over ten times higher in 1 (2%), by 300,000 times, and over ten times lower in 2.", "DFT refines only the potential's lowest saddle for a stage, unless that fails. "], "molecules": {"Sn(CH3)4": {"spin": "singlet", "reacting_bonds": ["Sn–C 2.14 Å, order 1.02"], "charges_e": ["Sn +0.52"], "dipole_D": 0.0, "symmetry_number": 12}, "CH3CH2OH": {"spin": "singlet", "reacting_bonds": ["H–O 0.96 Å, order 0.98"], "dipole_D": 1.66, "symmetry_number": 1}, "Sn(CH3CH2O)(CH3)3": {"spin": "singlet", "reacting_bonds": ["Sn–O 1.98 Å, order 0.82"], "charges_e": ["Sn +0.58"], "dipole_D": 1.93, "symmetry_number": 1}, "CH4": {"spin": "singlet", "reacting_bonds": ["H–C 1.10 Å, order 1.00"], "dipole_D": 0.0, "symmetry_number": 12}}, "reaction_enthalpy_at_298_K_kJ_mol": {"ωB97M-V": -55.0, "PW6B95-D3(BJ)": -58.1, "PBE0-D3(BJ)": -50.6, "r²SCAN-D4": -61.2, "CCSD(T)": -56.2, "range": "10.6 kJ/mol, 19% of their mean size", "signs": "agree"}, "of_which_zero_point_kJ_mol": -2.5, "reaction_entropy_at_298_K_J_mol_K": -12.8, "ωB97M-V_reaction_free_energy_at_1_bar_kJ_mol": {"100 °C": -49.7, "200 °C": -47.5, "300 °C": -45.1, "400 °C": -42.6}, "paths": [{"whole_spin": "singlet", "tries": 160, "path": "The lowest found. A lower one may exist.", "stages": [{"saddle_between": "the reactants' complex and the products' complex, by descents on the potential, whose saddle is like this one", "imaginary_mode_cm-1": "1220i", "enthalpy_over_the_free_reactants_at_298_K_kJ_mol": {"ωB97M-V": 130.5, "PW6B95-D3(BJ)": 131.4, "PBE0-D3(BJ)": 123.7, "r²SCAN-D4": 109.8, "range": "21.6 kJ/mol, 17% of their mean size", "signs": "agree"}, "of_which_zero_point_kJ_mol": -6.9, "entropy_at_298_K_J_mol_K": -159.5, "parting": ["Sn–C 2.53 Å, order 0.54", "H–O 1.17 Å, order 0.49"], "forming": ["Sn–O 2.23 Å, order 0.41", "H–C 1.46 Å, order 0.45"], "charge_on_the_first_reactants_atoms_e": 0.04, "structure_Å": "Sn 0.00 0.00 0.00; C 0.94 1.66 -0.98; H 0.89 1.55 -2.07; H 2.00 1.70 -0.68; H 0.48 2.61 -0.69; C -2.17 -0.92 0.90; H -1.61 -1.80 1.26; H -3.15 -1.32 0.56; H -2.38 -0.26 1.76; C 0.40 0.41 2.06; H 0.17 -0.46 2.70; H 1.46 0.67 2.18; H -0.21 1.26 2.40; C 0.74 -1.85 -0.73; H 0.19 -2.12 -1.63; H 1.81 -1.76 -0.98; H 0.61 -2.64 0.02; C -3.67 1.45 -2.23; H -4.12 2.44 -2.36; H -4.37 0.83 -1.65; H -3.54 0.99 -3.22; C -2.33 1.55 -1.52; H -1.64 2.19 -2.09; H -2.46 2.03 -0.52; O -1.74 0.27 -1.37; H -2.10 -0.28 -0.41"}]}], "rates": {"°C": [100, 200, 300, 400], "log10_rate_constant_cm3_per_molecule_and_s": {"ωB97M-V": [-32.6, -28.7, -26.2, -24.3], "PW6B95-D3(BJ)": [-32.7, -28.8, -26.3, -24.4], "PBE0-D3(BJ)": [-31.6, -28.0, -25.6, -23.8], "r²SCAN-D4": [-29.7, -26.5, -24.3, -22.7], "range": [3.0, 2.3, 2.0, 1.7]}, "ωB97M-V_log10_chance_per_collision": [-23.1, -19.4, -16.8, -15.0], "ωB97M-V_limited_at_300_°C_by": "a saddle", "ωB97M-V_tunnelling_factor_at_the_highest_saddle": [3.1, 1.9, 1.5, 1.4]}, "run_times": ["search over shapes, conformers and spins, with the learned potential OrbMol-v2, 4 runs (5 to 21 atoms): 9 to 66 s each on 4 vCPUs (AMD EPYC, Intel Xeon).", "ωB97X-D3(BJ) relaxations and vibrations, and single points in four functionals, in PySCF, 2 runs (17 to 21 atoms): 384 to 2,056 s each on 8 vCPUs (AMD EPYC, Intel Xeon).", "ωB97X-D3(BJ) relaxations and vibrations, and single points in four functionals, in PySCF, 2 runs (5 to 9 atoms): 15 to 112 s each on 4 vCPUs (AMD EPYC, Intel Xeon).", "search for a reaction's path, with the learned potential OrbMol-v2, 2 runs (26 atoms): 1,462 to 1,718 s each on 16 vCPUs (AMD EPYC).", "ωB97X-D3(BJ) saddle search and vibrations, and single points in four functionals, in PySCF (26 atoms): 1,499 s on 8 vCPUs (AMD EPYC).", "CCSD(T) in a triple-zeta basis, and MP2 in that and a quadruple-zeta one, in PySCF (17 atoms): 1,463 s on 16 vCPUs (AMD EPYC).", "CCSD(T) in a triple-zeta basis, and MP2 in that and a quadruple-zeta one, in PySCF, 2 runs (5 to 9 atoms): 7 to 73 s each on 4 vCPUs (AMD EPYC, Intel Xeon).", "CCSD(T) in a triple-zeta basis, and MP2 in that and a quadruple-zeta one, in PySCF (21 atoms): 3,233 s on 32 vCPUs (AMD EPYC)."]}